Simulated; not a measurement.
{"subject": "Segregation of Sn to the Σ5 (310)[001] symmetric tilt boundary of Au (fcc)", "series": ["Guests at the Σ5 (310)[001] symmetric tilt boundary of Au (fcc), in which the guest changes", "Sn at the grain boundaries of Au (fcc), in which the boundary changes", "Sn at the Σ5 (310)[001] symmetric tilt boundary of fcc metals, in which the host changes"], "method": "Plane-wave PAW r²SCAN, at a cutoff of 420 eV, with no spin–orbit coupling, zero-point energy or entropy. The periodic cell has 74 sites and one guest for every 0.54 nm² of the boundary, 7.7 Å from its images. Its size is fixed, and its second boundary, whose atoms are held, is 12.4 Å away. The learned potential PET-MAD proposed forms at the boundary from 40 starts. r²SCAN relaxed 7 of those forms, mostly the likeliest to be lowest. The perfect crystal, in a cell of 108 sites, was searched likewise. The starts had the guest both on sites and in holes, and an atom that it replaces goes to the perfect crystal. The boundary has more symmetry than the whole cell, so some of the forms that were relaxed may be near copies. Only the lowest of any that match is listed. A guest beside a vacancy wasn't tried, and a large one may lie lower there. Relaxations ran to 0.015 eV/Å, looser than the program's default, on 6 k-points with a Gaussian smearing of 0.25 eV. Each energy is a single point on 43 k-points, at a smearing of 0.15 eV, with a search for lower electronic states, extrapolated to no smearing. In those the program solves a few k-points and interpolates to the rest, which isn't its default, and the search's trials take a coarser mesh. The other cells' meshes are about as dense. The other methods are such single points on r²SCAN's lowest structures, scaled to their own volume of Au: PBEsol (330 eV, lengths × 0.9893) and RPBE (330 eV, lengths × 1.0183). Neighbours are an element's atoms up to 1.25 times as far as its nearest. A segregation energy is a form's energy less that of the guest's lowest form in the perfect crystal, so a negative one means that the boundary binds it. Whether the guest would dissolve or precipitate isn't tested.", "known_errors": "In our tests on 14 cases in metals, twice the area moved the lowest segregation energy by 0.04 eV on average (6% of the mean size, and at most 0.20 eV), and the change in the work of separation by 0.05 eV on average (5% of the mean size, and at most 0.39 eV). Harder searches on other potentials found a form over 0.05 eV lower, in the bulk or at the boundary, in none of 40 random cases, and on the faces in 1 of 40.", "lab_check": "This sort missed its lab check, of segregation energies in metals. Differences between guests' enthalpies in one metal were off by 0.43 eV, or 139% of their measured size. The median of three of our higher-energy boundaries stood for a polycrystal. Ours is the lowest site's energy at 0 K, while a measurement is made hot, and averages over many sites.", "clean_boundary": {"method": "r²SCAN", "crystal": "fcc", "sigma": 5, "disorientation_deg": 36.87, "energy_J_m2": 0.393, "excess_volume_A": 0.33, "work_of_separation_J_m2": 1.78, "roomiest_hole_radius_A": 2.22, "roomiest_hole_radius_in_the_bulk_A": 2.06, "repeat_in_coincidence_cells": 2, "found_by": "A search of 6,749 trials on interatomic potentials, ranked by the learned PET-MAD, varied the grains' slide, the boundary's number of atoms and its repeat, at the crystal's composition. r²SCAN relaxed the lowest candidates, and this is the lowest of those that ended soundly, or the simplest that ties with it. Another form lies within 3% of its energy."}, "in_the_perfect_crystal": [{"form": "in place of Au", "r²SCAN": {"site_without_the_guest": {"neighbours": "12 Au at a mean 2.92 Å", "Voronoi_volume_A3": 17.5}, "guest_to_neighbours_A": {"Au": [2.94, 2.94, 2.94, 2.94, 2.94, 2.94, 2.94, 2.94, 2.94, 2.94, 2.94, 2.95]}, "guest_Voronoi_volume_A3": 18.0, "largest_move_of_the_host_A": 0.03, "guest_Bader_charge_e": 0.9}}], "at_the_boundary": [{"form": "in place of Au, 1.3 Å from the plane", "r²SCAN": {"site_without_the_guest": {"neighbours": "11 Au at a mean 2.94 Å", "Voronoi_volume_A3": 19.0}, "guest_off_that_site_A": 0.7, "guest_to_neighbours_A": {"Au": [2.85, 2.87, 2.88, 2.89, 2.91, 2.91, 2.92, 3.36, 3.38, 3.41]}, "guest_Voronoi_volume_A3": 20.9, "largest_move_of_the_host_A": 1.2, "guest_Bader_charge_e": 0.9, "segregation_energy_eV": -0.59}}, {"form": "in place of Au, 0.4 Å from the plane (the roomiest site)", "r²SCAN": {"site_without_the_guest": {"neighbours": "10 Au at a mean 2.99 Å", "Voronoi_volume_A3": 20.1}, "guest_to_neighbours_A": {"Au": [2.85, 2.87, 2.88, 2.89, 2.9, 2.91, 2.95, 3.37, 3.39, 3.41, 3.55, 3.56]}, "guest_Voronoi_volume_A3": 20.9, "largest_move_of_the_host_A": 0.14, "guest_Bader_charge_e": 0.9, "segregation_energy_eV": -0.58}}, {"form": "in place of Au, 0.4 Å from the plane", "r²SCAN": {"site_without_the_guest": {"neighbours": "10 Au at a mean 2.88 Å", "Voronoi_volume_A3": 18.1}, "guest_off_that_site_A": 0.67, "guest_to_neighbours_A": {"Au": [2.72, 2.72, 2.81, 2.82, 2.85, 2.87, 2.91, 2.94]}, "guest_Voronoi_volume_A3": 19.5, "largest_move_of_the_host_A": 0.79, "guest_Bader_charge_e": 0.93, "segregation_energy_eV": -0.52}}, {"form": "in place of Au, 1.1 Å from the plane", "r²SCAN": {"site_without_the_guest": {"neighbours": "10 Au at a mean 2.90 Å", "Voronoi_volume_A3": 18.6}, "guest_to_neighbours_A": {"Au": [2.77, 2.79, 2.83, 2.84, 2.86, 2.87, 2.87, 2.93, 3.27, 3.28]}, "guest_Voronoi_volume_A3": 19.1, "largest_move_of_the_host_A": 0.11, "guest_Bader_charge_e": 0.93, "segregation_energy_eV": -0.43}}, {"form": "in place of Au, 2.9 Å from the plane (the tightest site)", "r²SCAN": {"site_without_the_guest": {"neighbours": "10 Au at a mean 2.82 Å", "Voronoi_volume_A3": 17.2}, "guest_to_neighbours_A": {"Au": [2.72, 2.73, 2.79, 2.8, 2.83, 2.84, 2.9, 2.9, 2.95, 2.95]}, "guest_Voronoi_volume_A3": 17.6, "largest_move_of_the_host_A": 0.45, "guest_Bader_charge_e": 0.96, "segregation_energy_eV": -0.27}}], "lowest_form": {"segregation_energy_eV": {"r²SCAN": -0.59, "PBEsol": -0.65, "RPBE": -0.52}, "agreement": "The methods agree on the sign. In r²SCAN, PBEsol and RPBE the boundary binds the guest. They span 0.13 eV, or 20% of the largest."}, "cohesion": {"method": "The cell is parted at the weakest cut that was found for the clean boundary (others may be as weak) by 13 Å of vacuum, with a dipole correction, and relaxed. The change in the work of separation is the guest's energy on the faces less that in its lowest form at the boundary (Rice and Wang's measure), so a positive one strengthens it and a negative one embrittles it. This is ideal brittle parting, with no plasticity, and it matters only as far as the guest gathers there. r²SCAN relaxed 5 of the potential's forms on the faces.", "lab_check": "This sort passed its lab check, of the sign of a guest's effect on cohesion in metals. Most of those measurements are loose, and the size of the change is unchecked.", "with_the_guest_in_its_lowest_form_on_or_just_under_either_face": {"form": "in place of Au, 0.2 Å beyond the outermost plane of a face", "r²SCAN": {"site_without_the_guest": {"neighbours": "6 Au at a mean 2.79 Å"}, "guest_to_neighbours_A": {"Au": [2.81, 2.81, 2.88, 2.89, 2.89, 2.93]}, "largest_move_of_the_host_A": 0.11, "guest_Bader_charge_e": 0.7, "change_in_work_function_eV": -0.27, "segregation_energy_eV": -1.11}, "change_in_work_of_separation_eV_per_guest": {"r²SCAN": -0.52, "PBEsol": -0.47, "RPBE": -0.26}, "at_this_coverage": {"r²SCAN": {"J_m2": -0.15, "percent_of_the_clean_work": -8.7}}, "agreement": "The methods agree on the sign. In r²SCAN, PBEsol and RPBE it lowers the work of separation of the boundary. They span 0.26 eV, or 50% of the largest."}, "with_the_guest_left_where_that_cut_finds_it": "That cut misses the guest, which stays 3.5 Å under a face."}, "structure": {"about": "The lowest form at the boundary, relaxed in r²SCAN, in Å, from the guest outwards. The boundary is normal to z.", "cell": [[4.124, 6.521, 0.0], [-4.124, 6.521, 0.0], [0.0, 0.0, 24.782]], "atoms": "Sn 0.00 0.00 0.00; Au -2.00 1.48 -1.39; Au 2.02 1.49 -1.39; Au 1.51 2.06 1.33; Au -1.50 2.07 1.34; Au 0.01 -2.15 1.96; Au 1.96 -2.15 -0.13; Au -1.95 -2.17 -0.14; Au -2.09 -0.34 2.61; Au 2.11 -0.35 2.62; Au 0.01 0.87 -3.30; Au -2.04 -1.08 -2.73; Au 2.07 -1.08 -2.72; Au 0.01 -3.02 -2.06; Au 0.01 1.45 3.53; Au 0.01 3.47 -1.92; Au 0.01 -4.47 0.40; Au 0.01 -1.13 4.60; Au 0.01 4.52 1.71; Au 0.01 -1.74 -4.64; Au -2.08 -3.02 3.78; Au 2.09 -3.02 3.78; Au -2.03 2.83 -3.96; Au 2.06 2.83 -3.97; Au -2.05 0.22 -5.28; Au 2.07 0.22 -5.27; Au -2.12 0.91 5.25; Au 2.15 0.91 5.25; Au 0.00 -4.93 3.17; Au 0.01 6.07 -0.75; Au 0.01 2.19 -5.93; Au 0.02 2.89 5.89; Au 0.02 -5.65 -3.34; Au 0.02 4.77 -4.65; Au 0.01 -3.67 5.85; Au -2.05 -1.72 6.48; Au 2.07 -1.72 6.48; Au 0.01 5.43 4.52; Au 0.02 0.26 7.14; Au 0.02 -0.45 -7.22; Au -2.06 -2.40 -6.60; Au 2.09 -2.40 -6.60; Au 0.02 -4.34 -5.91; Au -2.06 1.51 -7.82; Au 2.10 1.51 -7.82; Au -2.04 2.21 7.83; Au 2.07 2.21 7.84; Au 0.01 -2.35 8.47; Au 0.02 -3.09 -8.49; Au -1.98 -0.40 9.09; Au 2.01 -0.40 9.09; Au 0.02 3.50 -8.67; Au 0.02 4.13 8.44; Au -2.14 -1.02 -9.14; Au 2.17 -1.03 -9.14; Au 0.02 6.09 -7.25; Au 0.01 -6.30 7.18; Au 0.02 0.90 -9.75; Au 0.02 1.55 9.83; Au 0.02 -4.91 9.69; Au -2.20 2.53 -10.41; Au 2.24 2.54 -10.41; Au 0.01 -1.59 -10.87; Au 2.11 -3.02 10.49; Au -2.08 -3.02 10.50; Au 0.02 -1.07 11.16; Au -2.06 0.81 11.79; Au 2.10 0.81 11.79; Au 0.02 5.57 10.81; Au -2.60 -1.67 -11.82; Au 2.63 -1.67 -11.83; Au 0.01 -6.07 -10.63; Au 0.02 2.46 -12.20; Au 0.02 -3.80 12.27"}, "run_times": ["relaxations with the learned potential PET-MAD, which propose the guest's sites, 3 runs (74 to 108 atoms): 89 to 140 s each on 16 vCPUs (AMD EPYC, Intel Xeon).", "r²SCAN relaxation, 23 runs (74 to 109 atoms): 86 to 359 s each on 8 vCPUs (AMD EPYC).", "r²SCAN single point, with a search for lower electronic states, in the DFT code, 2 runs (108 atoms): 35 to 36 s each on one H200.", "PBEsol stresses of the perfect crystal, for its lattice, in the DFT code (1 atoms): 5 s on 16 vCPUs (AMD EPYC).", "PBEsol single point, with a search for lower electronic states, in the DFT code, 2 runs (108 atoms): 20 to 21 s each on one H200.", "RPBE stresses of the perfect crystal, for its lattice, in the DFT code (1 atoms): 8 s on 16 vCPUs (AMD EPYC).", "RPBE single point, with a search for lower electronic states, in the DFT code (108 atoms): 15 s on one H200.", "RPBE single point, with a search for lower electronic states, in the DFT code (108 atoms): 17 s on one H100.", "r²SCAN single point, with a search for lower electronic states, in the DFT code, 12 runs (74 atoms): 434 to 851 s each on 8 vCPUs (AMD EPYC).", "PBEsol single point, with a search for lower electronic states, in the DFT code, 5 runs (74 atoms): 185 to 385 s each on 8 vCPUs (AMD EPYC).", "RPBE single point, with a search for lower electronic states, in the DFT code, 5 runs (74 atoms): 201 to 463 s each on 8 vCPUs (AMD EPYC)."]}